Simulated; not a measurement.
{"subject": "Diffusion of Si along the Σ13 (510)[001] symmetric tilt boundary of Al (fcc)", "series": ["Solutes and the host's own atoms diffusing along the Σ13 (510)[001] symmetric tilt boundary of Al (fcc), in which the moving element changes", "Diffusion of Si along grain boundaries of Al (fcc), in which the boundary changes", "Diffusion of Si along the Σ13 (510)[001] symmetric tilt boundary of metals, in which the host changes"], "method": "Plane-wave PAW r²SCAN, at a cutoff of 300 eV, with no spin–orbit coupling, zero-point energy, tunnelling or entropy. The periodic cell has 204 sites and one defect, 10.2 Å from its images. Its size is fixed, as are the atoms at its second boundary, 13.7 Å away. The perfect crystal's cell has 108 sites, and meshes that are about as dense. A learned potential proposed the defect's forms and the hops between them, some of several atoms at once, within about 4.5 Å of the boundary. An optimiser of ours then relaxed on r²SCAN's forces the forms that might be lowest, and the forms and saddles of the lowest routes, aiming at 0.03 eV/Å, on 3 k-points and with a Gaussian smearing of 0.25 eV. Those runs had no spin. It passed by those of the host's hops that the potential, corrected by the case's DFT results, put about 0.3 eV or more under their route's top. Hops in which atoms pass from site to site in a ring round the cell were left out. Each relaxed hop was traced from end to end, in steps that move no atom by more than about 1 Å, so a short one may have no points but its ends and its top. No frequencies were calculated. Each energy is a single point on 18 k-points, with a search for lower electronic states, extrapolated from a smearing of 0.15 eV. There the program solves a few k-points and interpolates to the rest, and the search's trials take a coarser mesh. The other methods are such single points on r²SCAN's deciding structures, on 18 k-points, scaled to their own volume of Al: PBEsol (300 eV, lengths × 1.0048) and RPBE (300 eV, lengths × 1.0177). Lengths, charges and moments are r²SCAN's. A route is a chain of hops that carries Si on without end, at least partly along the named direction, and its migration barrier is its highest point over that defect's lowest form. A guest and its vacancy or extra atom travel together, within about half the cell's width, so routes on which they part are left out. Each activation energy counts from the lowest state in its own cell, so where the boundary binds the mover it can have a higher one than the crystal and still carry more. An activation energy adds the cost of forming that defect from the lowest state of Si in the same cell, with the host's atoms taken from or given to the perfect crystal.", "known_errors": "In random cases without a gap, a second search, twice as hard and on another potential, changed the easiest direction's value by 0.03 eV on average (2% of the mean value), and by over 0.1 eV in 4 of 32, and the other direction's by 0.02 eV on average (1% of the mean value), and by over 0.1 eV in 3 of 32. In tests, mostly of metals' grain boundaries, a new search in a cell of about twice the area changed the easiest direction's value by 0.15 eV on average (8% of the mean value), and by over 0.1 eV in 7 of 12, and the other direction's by 0.13 eV on average (6% of the mean value), and by over 0.1 eV in 3 of 11. One ordered boundary or interface at 0 K isn't a real one, which is more disordered and has many routes.", "lab_check": "This sort missed its lab check, of activation energies in metals. Differences between guests in one metal were off by 0.41 eV, or 148% of their measured size. Differences between metals' self-diffusion were off by 0.50 eV, or 54% of their measured size. Most guests' measurements are of the triple product, which includes segregation, and were compared with the route's top over the guest in the perfect crystal. The median of three of our higher-energy boundaries stood for a polycrystal. Each was taken in its easiest direction, though a real polycrystal needs the harder ones too.", "clean_boundary": {"method": "r²SCAN", "crystal": "fcc", "sigma": 13, "disorientation_deg": 22.62, "energy_J_m2": 0.67, "excess_volume_A": 0.38, "work_of_separation_J_m2": 1.64, "roomiest_hole_radius_A": 2.31, "roomiest_hole_radius_in_the_bulk_A": 2.0, "repeat_in_coincidence_cells": 1, "found_by": "A search of 1,780 trials on interatomic potentials, ranked by the learned PET-MAD, varied the grains' slide, the boundary's number of atoms and its repeat, at the crystal's composition. r²SCAN relaxed the lowest candidates, and this is the lowest of those that ended soundly, or the simplest that ties with it. Another form lies within 3% of its energy."}, "in_the_perfect_crystal": [{"defect": "Si on a site", "searched": {"PET-MAD": {"starts": 5, "forms": 1}, "r²SCAN": {"forms": 1}}, "forms": [{"form": "A", "Si": {"neighbours_A": {"Al": [2.8, 2.8, 2.81, 2.81, 2.81, 2.81, 2.81, 2.81, 2.81, 2.81, 2.81, 2.81]}, "next_atom_beyond_those_A": 3.98, "Voronoi_volume_A3": 15.7, "from_the_nearest_Al_site_A": 0.01}, "over_the_lowest_form_eV": {"r²SCAN": 0.0}}], "lowest_form_over_the_lowest_state_of_Si_here_eV": {"r²SCAN": 0.0, "PBEsol": 0.0, "RPBE": 0.0}}, {"defect": "Si in place of Al, with one Al vacancy", "searched": {"PET-MAD": {"starts": 20, "forms": 6, "paths": 12}, "r²SCAN": {"forms": 5, "paths": 2, "further_tops_looked_at": 1}}, "forms": [{"form": "A", "Si": {"neighbours_A": {"Al": [2.75, 2.75, 2.75, 2.76, 2.81, 2.82, 2.83, 2.83, 2.83, 2.83, 2.83]}, "next_atom_beyond_those_A": 3.94, "Voronoi_volume_A3": 16.6, "from_the_nearest_Al_site_A": 0.04}, "emptiest_Al_site_before_it_was_emptied": {"neighbours_A": {"Al": [2.82, 2.82, 2.82, 2.82, 2.82, 2.82, 2.82, 2.82, 2.82, 2.82, 2.82, 2.82]}, "next_atom_beyond_those_A": 3.99, "Voronoi_volume_A3": 15.9}, "nearest_atom_to_that_site_now_A": 2.75, "Si_to_that_A": 2.79, "over_the_lowest_form_eV": {"r²SCAN": 0.0}}, {"form": "B", "Si": {"neighbours_A": {"Al": [2.79, 2.8, 2.81, 2.81, 2.81, 2.81, 2.81, 2.81, 2.81, 2.82, 2.83, 2.83]}, "next_atom_beyond_those_A": 3.98, "Voronoi_volume_A3": 15.7, "from_the_nearest_Al_site_A": 0.01}, "emptiest_Al_site_before_it_was_emptied": {"neighbours_A": {"Al": [2.82, 2.82, 2.82, 2.82, 2.82, 2.82, 2.82, 2.82, 2.82, 2.82, 2.82, 2.82]}, "next_atom_beyond_those_A": 3.99, "Voronoi_volume_A3": 15.9}, "nearest_atom_to_that_site_now_A": 2.78, "Si_to_that_A": 4.9, "over_the_lowest_form_eV": {"r²SCAN": 0.08}}, {"form": "C", "Si": {"neighbours_A": {"Al": [2.8, 2.8, 2.8, 2.8, 2.8, 2.81, 2.81, 2.81, 2.81, 2.82, 2.82, 2.82]}, "next_atom_beyond_those_A": 3.97, "Voronoi_volume_A3": 15.7, "from_the_nearest_Al_site_A": 0.01}, "emptiest_Al_site_before_it_was_emptied": {"neighbours_A": {"Al": [2.82, 2.82, 2.82, 2.82, 2.82, 2.82, 2.82, 2.82, 2.82, 2.82, 2.82, 2.82]}, "next_atom_beyond_those_A": 3.99, "Voronoi_volume_A3": 15.9}, "nearest_atom_to_that_site_now_A": 2.78, "Si_to_that_A": 4.01, "over_the_lowest_form_eV": {"r²SCAN": 0.09}}], "lowest_form_over_the_lowest_state_of_Si_here_eV": {"r²SCAN": 0.66, "PBEsol": 0.71, "RPBE": 0.59}, "main_hops": [{"hop": 1, "between_forms": ["A", "A"], "atoms_that_move_A": [["Si", 2.75]], "Si_at_the_top": {"neighbours_A": {"Al": [2.52, 2.52, 2.53, 2.53, 3.04, 3.05, 3.06, 3.07]}, "next_atom_beyond_those_A": 3.71, "Voronoi_volume_A3": 19.4}, "top_over_its_two_ends_eV": {"r²SCAN": [0.63, 0.63]}, "top_over_the_lowest_form_eV": {"r²SCAN": 0.63}}, {"hop": 2, "between_forms": ["A", "A"], "atoms_that_move_A": [["Al", 2.69]], "Al_at_the_top": {"neighbours_A": {"Si": [2.52], "Al": [2.58, 2.59, 2.63, 3.01, 3.02, 3.12, 3.12]}, "next_atom_beyond_those_A": 3.61, "Voronoi_volume_A3": 19.9}, "top_over_its_two_ends_eV": {"r²SCAN": [0.69, 0.69]}, "top_over_the_lowest_form_eV": {"r²SCAN": 0.69}}], "lowest_route_in_any_direction": {"hops_in_a_repeat": 4, "repeat_A": 2.83, "highest_hop": 2, "migration_barrier_eV": {"r²SCAN": 0.69, "PBEsol": 0.57, "RPBE": 0.52}}}, {"defect": "Si as an interstitial, or on a site beside an interstitial Al atom", "not_calculated": "The learned potential put this defect's forms, and any routes that it found, over 1 eV above another's."}], "at_the_boundary": [{"defect": "Si on a site", "searched": {"PET-MAD": {"starts": 39, "forms": 23}, "r²SCAN": {"forms": 2}}, "forms": [{"form": "A", "Si": {"height_A": 0.16, "neighbours_A": {"Al": [2.61, 2.62, 2.62, 2.62, 2.62, 2.63, 2.65, 2.69, 2.82, 2.83]}, "next_atom_beyond_those_A": 3.66, "Voronoi_volume_A3": 14.5, "from_the_nearest_Al_site_A": 0.02}, "over_the_lowest_form_eV": {"r²SCAN": 0.0}}], "lowest_form_over_the_lowest_state_of_Si_here_eV": {"r²SCAN": 0.0, "PBEsol": 0.0, "RPBE": 0.0}}, {"defect": "Si in place of Al, with one Al vacancy", "searched": {"PET-MAD": {"starts": 292, "forms": 350, "paths": 806}, "r²SCAN": {"forms": 49, "paths": 27, "further_tops_looked_at": 62}}, "forms": [{"form": "A", "Si": {"height_A": 1.56, "neighbours_A": {"Al": [2.49, 2.56, 2.64, 2.65, 2.65, 2.65, 2.72]}, "next_atom_beyond_those_A": 3.29, "Voronoi_volume_A3": 16.8, "from_the_nearest_Al_site_A": 0.07}, "emptiest_Al_site_before_it_was_emptied": {"height_A": 0.15, "neighbours_A": {"Al": [2.65, 2.66, 2.66, 2.66, 2.67, 2.67, 2.67, 2.71, 2.8, 2.8]}, "next_atom_beyond_those_A": 3.65, "Voronoi_volume_A3": 14.9}, "nearest_atom_to_that_site_now_A": 2.37, "Si_to_that_A": 2.7, "over_the_lowest_form_eV": {"r²SCAN": 0.0}}, {"form": "B", "Si": {"height_A": 0.15, "neighbours_A": {"Al": [2.6, 2.61, 2.61, 2.61, 2.62, 2.62, 2.64, 2.69, 2.8, 2.84]}, "next_atom_beyond_those_A": 3.6, "Voronoi_volume_A3": 14.3, "from_the_nearest_Al_site_A": 0.04}, "emptiest_Al_site_before_it_was_emptied": {"height_A": 0.15, "neighbours_A": {"Al": [2.65, 2.66, 2.66, 2.66, 2.67, 2.67, 2.67, 2.71, 2.8, 2.8]}, "next_atom_beyond_those_A": 3.65, "Voronoi_volume_A3": 14.9}, "nearest_atom_to_that_site_now_A": 2.42, "Si_to_that_A": 4.03, "over_the_lowest_form_eV": {"r²SCAN": 0.04}}, {"form": "C", "Si": {"height_A": 1.87, "neighbours_A": {"Al": [2.61, 2.67, 2.68, 2.71, 2.72, 2.75, 2.76, 2.82, 2.92, 2.97, 3.29]}, "next_atom_beyond_those_A": 3.84, "Voronoi_volume_A3": 16.5, "from_the_nearest_Al_site_A": 0.1}, "emptiest_Al_site_before_it_was_emptied": {"height_A": 0.15, "neighbours_A": {"Al": [2.65, 2.66, 2.66, 2.66, 2.67, 2.67, 2.67, 2.71, 2.8, 2.8]}, "next_atom_beyond_those_A": 3.65, "Voronoi_volume_A3": 14.9}, "nearest_atom_to_that_site_now_A": 2.44, "Si_to_that_A": 2.61, "over_the_lowest_form_eV": {"r²SCAN": 0.25}}, {"form": "D", "Si": {"height_A": 0.12, "neighbours_A": {"Al": [2.59, 2.6, 2.62, 2.63, 2.65, 2.65, 2.68, 2.72, 2.86]}, "next_atom_beyond_those_A": 3.57, "Voronoi_volume_A3": 16.3, "from_the_nearest_Al_site_A": 0.08}, "emptiest_Al_site_before_it_was_emptied": {"height_A": 1.57, "neighbours_A": {"Al": [2.66, 2.66, 2.75, 2.75, 2.75, 2.75, 2.89, 2.89, 2.89, 2.91, 2.91]}, "next_atom_beyond_those_A": 3.47, "Voronoi_volume_A3": 16.4}, "nearest_atom_to_that_site_now_A": 2.47, "Si_to_that_A": 2.6, "over_the_lowest_form_eV": {"r²SCAN": 0.27}}, {"form": "E", "Si": {"height_A": 1.56, "neighbours_A": {"Al": [2.61, 2.67, 2.68, 2.72, 2.73, 2.76, 2.76, 2.82, 2.91, 2.94, 3.3]}, "next_atom_beyond_those_A": 3.86, "Voronoi_volume_A3": 16.5, "from_the_nearest_Al_site_A": 0.15}, "emptiest_Al_site_before_it_was_emptied": {"height_A": 0.15, "neighbours_A": {"Al": [2.65, 2.66, 2.66, 2.66, 2.67, 2.67, 2.67, 2.71, 2.8, 2.8]}, "next_atom_beyond_those_A": 3.65, "Voronoi_volume_A3": 14.9}, "nearest_atom_to_that_site_now_A": 2.44, "Si_to_that_A": 2.61, "over_the_lowest_form_eV": {"r²SCAN": 0.28}}, {"form": "F", "Si": {"height_A": 0.19, "neighbours_A": {"Al": [2.6, 2.6, 2.61, 2.63, 2.65, 2.65, 2.69, 2.72, 2.86]}, "next_atom_beyond_those_A": 3.56, "Voronoi_volume_A3": 16.3, "from_the_nearest_Al_site_A": 0.08}, "emptiest_Al_site_before_it_was_emptied": {"height_A": 1.9, "neighbours_A": {"Al": [2.67, 2.67, 2.74, 2.76, 2.76, 2.77, 2.85, 2.85, 2.86, 2.89, 2.89]}, "next_atom_beyond_those_A": 3.47, "Voronoi_volume_A3": 16.3}, "nearest_atom_to_that_site_now_A": 2.5, "Si_to_that_A": 2.6, "over_the_lowest_form_eV": {"r²SCAN": 0.29}}, {"form": "G", "Si": {"height_A": 0.24, "neighbours_A": {"Al": [2.56, 2.57, 2.58, 2.63, 2.64, 2.65, 2.72, 2.78, 2.85]}, "next_atom_beyond_those_A": 3.34, "Voronoi_volume_A3": 15.4, "from_the_nearest_Al_site_A": 0.1}, "emptiest_Al_site_before_it_was_emptied": {"height_A": 1.49, "neighbours_A": {"Al": [2.6, 2.66, 2.66, 2.72, 2.72, 2.81, 2.85, 2.85, 2.89, 2.89]}, "next_atom_beyond_those_A": 3.82, "Voronoi_volume_A3": 16.5}, "nearest_atom_to_that_site_now_A": 1.87, "Si_to_that_A": 2.62, "host_atoms_well_off_their_sites": 1, "over_the_lowest_form_eV": {"r²SCAN": 0.33}}, {"form": "H", "Si": {"height_A": 0.24, "neighbours_A": {"Al": [2.66, 2.68, 2.69, 2.7, 2.77, 2.78, 2.8, 2.81, 2.84, 2.86, 3.11]}, "next_atom_beyond_those_A": 3.86, "Voronoi_volume_A3": 16.0, "from_the_nearest_Al_site_A": 0.17}, "emptiest_Al_site_before_it_was_emptied": {"height_A": 1.9, "neighbours_A": {"Al": [2.67, 2.67, 2.74, 2.76, 2.76, 2.77, 2.85, 2.85, 2.86, 2.89, 2.89]}, "next_atom_beyond_those_A": 3.47, "Voronoi_volume_A3": 16.3}, "nearest_atom_to_that_site_now_A": 2.34, "Si_to_that_A": 2.92, "over_the_lowest_form_eV": {"r²SCAN": 0.6}}, {"form": "I", "Si": {"height_A": 2.01, "neighbours_A": {"Al": [2.59, 2.59, 2.63, 2.69, 2.69, 2.72, 2.87, 2.87, 2.87, 2.88]}, "next_atom_beyond_those_A": 3.66, "Voronoi_volume_A3": 16.3, "from_the_nearest_Al_site_A": 0.11}, "emptiest_Al_site_before_it_was_emptied": {"height_A": 0.15, "neighbours_A": {"Al": [2.76, 2.78, 2.8, 2.8, 2.83, 2.83, 2.83, 2.83, 2.86, 2.87, 2.87, 2.89]}, "next_atom_beyond_those_A": 3.98, "Voronoi_volume_A3": 16.0}, "nearest_atom_to_that_site_now_A": 2.64, "Si_to_that_A": 2.91, "over_the_lowest_form_eV": {"r²SCAN": 0.63}}], "lowest_form_over_the_lowest_state_of_Si_here_eV": {"r²SCAN": 0.22, "PBEsol": 0.25, "RPBE": 0.22}, "main_hops": [{"hop": 1, "between_forms": ["G", "one that isn't listed"], "atoms_that_move_A": [["Al", 1.77], ["Al", 0.85]], "Al_at_the_top": {"height_A": 1.34, "neighbours_A": {"Si": [2.51], "Al": [2.61, 2.66, 2.83, 2.84, 2.93, 3.06, 3.06, 3.16]}, "next_atom_beyond_those_A": 3.21, "Voronoi_volume_A3": 18.5}, "top_over_the_lowest_form_eV": {"r²SCAN": 0.44}}, {"hop": 2, "between_forms": ["E", "D"], "atoms_that_move_A": [["Si", 2.55]], "Si_at_the_top": {"height_A": 0.85, "neighbours_A": {"Al": [2.59, 2.59, 2.63, 2.7, 2.72, 2.77]}, "next_atom_beyond_those_A": 3.12, "Voronoi_volume_A3": 18.5}, "top_over_its_two_ends_eV": {"r²SCAN": [0.19, 0.19]}, "top_over_the_lowest_form_eV": {"r²SCAN": 0.46}}, {"hop": 3, "between_forms": ["one that isn't listed", "E"], "atoms_that_move_A": [["Al", 2.12]], "Al_at_the_top": {"height_A": 0.73, "neighbours_A": {"Si": [2.61], "Al": [2.65, 2.67, 2.72, 2.77, 2.83, 2.9, 2.98, 3.26]}, "next_atom_beyond_those_A": 3.52, "Voronoi_volume_A3": 18.9}, "top_over_the_lowest_form_eV": {"r²SCAN": 0.47}}, {"hop": 4, "between_forms": ["F", "G"], "atoms_that_move_A": [["Al", 1.73]], "Al_at_the_top": {"height_A": 1.22, "neighbours_A": {"Al": [2.55, 2.62, 2.78, 2.87, 2.92, 2.95], "Si": [2.55]}, "next_atom_beyond_those_A": 3.32, "Voronoi_volume_A3": 19.4}, "top_over_its_two_ends_eV": {"r²SCAN": [0.23, 0.18]}, "top_over_the_lowest_form_eV": {"r²SCAN": 0.51}}, {"hop": 5, "between_forms": ["I", "H"], "atoms_that_move_A": [["Si", 2.96]], "Si_at_the_top": {"height_A": 1.29, "neighbours_A": {"Al": [2.47, 2.47, 2.52, 2.52, 2.63, 2.7]}, "next_atom_beyond_those_A": 3.22, "Voronoi_volume_A3": 18.5}, "top_over_its_two_ends_eV": {"r²SCAN": [0.63, 0.65]}, "top_over_the_lowest_form_eV": {"r²SCAN": 1.25}}, {"hop": 6, "between_forms": ["one that isn't listed", "one that isn't listed"], "atoms_that_move_A": [["Al", 2.51], ["Si", 1.07]], "Si_at_the_top": {"height_A": 1.51, "neighbours_A": {"Al": [2.51, 2.54, 2.55, 2.58, 2.63, 2.67]}, "next_atom_beyond_those_A": 3.29, "Voronoi_volume_A3": 17.5}, "top_over_the_lowest_form_eV": {"r²SCAN": 1.25}}, {"hop": 7, "between_forms": ["C", "I"], "atoms_that_move_A": [["Al", 2.63]], "Al_at_the_top": {"height_A": 0.26, "neighbours_A": {"Si": [2.5], "Al": [2.52, 2.57, 2.58]}, "next_atom_beyond_those_A": 2.91, "Voronoi_volume_A3": 19.2}, "top_over_its_two_ends_eV": {"r²SCAN": [1.01, 0.63]}, "top_over_the_lowest_form_eV": {"r²SCAN": 1.26}}, {"hop": 8, "between_forms": ["one that isn't listed", "one that isn't listed"], "atoms_that_move_A": [["Al", 2.57]], "Al_at_the_top": {"height_A": 2.2, "neighbours_A": {"Al": [2.59, 2.61, 2.72, 2.73, 2.78, 3.02], "Si": [2.98]}, "next_atom_beyond_those_A": 3.35, "Voronoi_volume_A3": 20.3}, "top_over_the_lowest_form_eV": {"r²SCAN": 1.27}}], "lowest_route_along_[001]": {"hops_in_a_repeat": 16, "repeat_A": {"[001]": 3.99, "[1-50]": 0.0}, "highest_hop": 4, "migration_barrier_eV": {"r²SCAN": 0.51, "PBEsol": 0.43, "RPBE": 0.38}}, "lowest_route_along_[1-50]": {"hops_in_a_repeat": 21, "repeat_A": {"[001]": 0.0, "[1-50]": 10.18}, "highest_hop": 8, "migration_barrier_eV": {"r²SCAN": 1.27, "PBEsol": 1.16, "RPBE": 1.03}}}, {"defect": "Si as an interstitial, or on a site beside an interstitial Al atom", "searched": {"PET-MAD": {"starts": 231, "forms": 115, "paths": 1062}, "r²SCAN": {"forms": 27, "paths": 19, "further_tops_looked_at": 26}}, "forms": [{"form": "A", "Si": {"height_A": 1.06, "neighbours_A": {"Al": [2.55, 2.56, 2.58, 2.62, 2.65, 2.69, 2.72, 2.9]}, "next_atom_beyond_those_A": 3.51, "Voronoi_volume_A3": 16.7, "from_the_nearest_Al_site_A": 1.19}, "Al_atom_farthest_off_a_site": {"height_A": 0.8, "neighbours_A": {"Al": [2.58, 2.62, 2.64, 2.67, 2.77, 2.79, 3.04, 3.07, 3.1], "Si": [2.69]}, "next_atom_beyond_those_A": 3.42, "Voronoi_volume_A3": 16.8, "from_the_nearest_Al_site_A": 1.73}, "Si_to_that_A": 2.69, "host_atoms_well_off_their_sites": 3, "over_the_lowest_form_eV": {"r²SCAN": 0.0}}, {"form": "B", "Si": {"height_A": 1.47, "neighbours_A": {"Al": [2.39, 2.54, 2.56, 2.56, 2.57, 2.73, 2.74]}, "next_atom_beyond_those_A": 3.1, "Voronoi_volume_A3": 15.5, "from_the_nearest_Al_site_A": 0.99}, "Al_atom_farthest_off_a_site": {"height_A": 0.91, "neighbours_A": {"Si": [2.39], "Al": [2.68, 2.68, 2.69, 2.69, 2.81, 2.81, 2.98, 2.99]}, "next_atom_beyond_those_A": 3.62, "Voronoi_volume_A3": 16.9, "from_the_nearest_Al_site_A": 1.4}, "Si_to_that_A": 2.39, "host_atoms_well_off_their_sites": 1, "over_the_lowest_form_eV": {"r²SCAN": 0.0}}, {"form": "C", "Si": {"height_A": 1.15, "neighbours_A": {"Al": [2.38, 2.54, 2.57, 2.57, 2.57, 2.78, 2.79, 3.0, 3.0]}, "next_atom_beyond_those_A": 3.49, "Voronoi_volume_A3": 15.4, "from_the_nearest_Al_site_A": 1.64}, "over_the_lowest_form_eV": {"r²SCAN": 0.01}}, {"form": "D", "Si": {"height_A": 1.05, "neighbours_A": {"Al": [2.55, 2.55, 2.59, 2.63, 2.64, 2.68, 2.74, 2.82]}, "next_atom_beyond_those_A": 3.5, "Voronoi_volume_A3": 16.6, "from_the_nearest_Al_site_A": 1.23}, "Al_atom_farthest_off_a_site": {"height_A": 0.86, "neighbours_A": {"Al": [2.58, 2.64, 2.64, 2.66, 2.75, 2.77, 2.98, 3.16, 3.17], "Si": [2.64]}, "next_atom_beyond_those_A": 3.56, "Voronoi_volume_A3": 16.8, "from_the_nearest_Al_site_A": 1.63}, "Si_to_that_A": 2.64, "host_atoms_well_off_their_sites": 3, "over_the_lowest_form_eV": {"r²SCAN": 0.02}}, {"form": "E", "Si": {"height_A": 1.57, "neighbours_A": {"Al": [2.56, 2.58, 2.62, 2.63, 2.63, 2.66, 2.71, 2.81, 2.86, 3.27]}, "next_atom_beyond_those_A": 3.74, "Voronoi_volume_A3": 15.7, "from_the_nearest_Al_site_A": 0.34}, "Al_atom_farthest_off_a_site": {"height_A": 0.58, "neighbours_A": {"Al": [2.6, 2.6, 2.7, 2.73, 2.77, 2.81, 2.81, 2.81, 2.97], "Si": [2.62]}, "next_atom_beyond_those_A": 3.67, "Voronoi_volume_A3": 16.2, "from_the_nearest_Al_site_A": 1.95}, "Si_to_that_A": 2.62, "host_atoms_well_off_their_sites": 4, "over_the_lowest_form_eV": {"r²SCAN": 0.12}}, {"form": "F", "Si": {"height_A": 1.72, "neighbours_A": {"Al": [2.6, 2.61, 2.63, 2.63, 2.63, 2.64, 2.76, 2.76, 2.79, 3.12, 3.13]}, "next_atom_beyond_those_A": 3.64, "Voronoi_volume_A3": 15.1, "from_the_nearest_Al_site_A": 0.24}, "Al_atom_farthest_off_a_site": {"height_A": 0.44, "neighbours_A": {"Al": [2.58, 2.64, 2.69, 2.74, 2.82, 2.84, 2.97, 3.09, 3.12], "Si": [2.61]}, "next_atom_beyond_those_A": 3.53, "Voronoi_volume_A3": 17.1, "from_the_nearest_Al_site_A": 1.58}, "Si_to_that_A": 2.61, "host_atoms_well_off_their_sites": 2, "over_the_lowest_form_eV": {"r²SCAN": 0.24}}], "lowest_form_over_the_lowest_state_of_Si_here_eV": {"r²SCAN": 0.14, "PBEsol": 0.16, "RPBE": 0.12}, "main_hops": [{"hop": 1, "between_forms": ["A", "D"], "atoms_that_move_A": [["Al", 1.81], ["Si", 1.78], ["Al", 1.66], ["Al", 1.19]], "Si_at_the_top": {"height_A": 0.76, "neighbours_A": {"Al": [2.52, 2.55, 2.6, 2.62, 2.64, 2.72, 2.72]}, "next_atom_beyond_those_A": 3.06, "Voronoi_volume_A3": 16.2}, "top_over_its_two_ends_eV": {"r²SCAN": [0.1, 0.08]}, "top_over_the_lowest_form_eV": {"r²SCAN": 0.1}}, {"hop": 2, "between_forms": ["F", "E"], "atoms_that_move_A": [["Al", 1.45], ["Al", 1.39], ["Al", 1.24], ["Al", 1.07], ["Al", 0.94]], "Al_at_the_top": {"height_A": 0.21, "neighbours_A": {"Al": [2.6, 2.64, 2.68, 2.84, 2.88]}, "next_atom_beyond_those_A": 3.22, "Voronoi_volume_A3": 19.7}, "top_over_its_two_ends_eV": {"r²SCAN": [0.02, 0.15]}, "top_over_the_lowest_form_eV": {"r²SCAN": 0.27}}], "lowest_route_along_[001]": {"hops_in_a_repeat": 5, "repeat_A": {"[001]": 4.0, "[1-50]": 0.0}, "highest_hop": 2, "migration_barrier_eV": {"r²SCAN": 0.27, "PBEsol": 0.17, "RPBE": 0.19}}, "lowest_route_along_[1-50]": "None was finished."}], "result": {"in the perfect crystal": {"carried_in_r²SCAN_by": "Si in place of Al, with one Al vacancy", "activation_energy_eV": {"r²SCAN": 1.35, "PBEsol": 1.28, "RPBE": 1.11}}, "along [001]": {"carried_in_r²SCAN_by": "Si as an interstitial, or on a site beside an interstitial Al atom", "activation_energy_eV": {"r²SCAN": 0.41, "PBEsol": 0.32, "RPBE": 0.3}}, "along [1-50]": {"carried_in_r²SCAN_by": "Si in place of Al, with one Al vacancy", "activation_energy_eV": {"r²SCAN": 1.49, "PBEsol": 1.42, "RPBE": 1.25}}, "segregation_energy_eV_negative_if_bound": {"r²SCAN": -0.45, "PBEsol": -0.38, "RPBE": -0.36}, "easiest_top_over_the_lowest_state_in_the_perfect_crystal_eV": {"r²SCAN": -0.04, "PBEsol": -0.06, "RPBE": -0.06}, "easiest_direction_less_the_perfect_crystal_eV": {"r²SCAN": -0.94, "PBEsol": -0.96, "RPBE": -0.81}, "agreement": "The methods agree on the sign. In r²SCAN, PBEsol and RPBE the activation energy is lower along the boundary. They span 0.15 eV, or 16% of the largest.", "with_the_segregation_energy_counted": {"about": "That difference plus the segregation energy is the change in the activation energy of the flux of Si, while it's dilute and in equilibrium with the perfect crystal. A strongly bound one soon fills its sites, and then gains less.", "easiest_direction_less_the_perfect_crystal_eV": {"r²SCAN": -1.38, "PBEsol": -1.34, "RPBE": -1.17}, "agreement": "The methods agree on the sign. In r²SCAN, PBEsol and RPBE that flux has a lower activation energy along the boundary. They span 0.21 eV, or 15% of the largest."}, "log10_rates": {"about": "The common logarithm of (kT/h) exp(−E/kT), per second, with that activation energy as E. The prefactor is assumed, and entropies and correlation are left out, so it may be off by a few powers of ten.", "at_100_C": {"easiest direction": {"r²SCAN": 7.4, "PBEsol": 8.6, "RPBE": 8.8, "spread": 1.4}, "perfect crystal": {"r²SCAN": -5.3, "PBEsol": -4.4, "RPBE": -2.1, "spread": 3.2}}, "at_400_C": {"easiest direction": {"r²SCAN": 10.1, "PBEsol": 10.8, "RPBE": 10.9, "spread": 0.8}, "perfect crystal": {"r²SCAN": 3.0, "PBEsol": 3.6, "RPBE": 4.8, "spread": 1.8}}}}, "structures": {"of": "Si as an interstitial, or on a site beside an interstitial Al atom, at the boundary, relaxed in r²SCAN", "cell_A": [[11.984, 0.0, 0.0], [0.0, 10.1844, 0.0], [0.0, 0.0, 27.3918]], "boundary_at_z_A": 13.7, "symbols": "Al Al Al Al Al Al Al Al Al Al Al Al Al Al Al Al Al Al Al Al Al Al Al Al Al Al Al Al Al Al Al Al Al Al Al Al Al Al Al Al Al Al Al Al Al Al Al Al Al Al Al Al Al Al Al Al Al Al Al Al Al Al Al Al Al Al Al Al Al Al Al Al Al Al Al Al Al Al Al Al Al Al Al Al Al Al Al Al Al Al Al Al Al Al Al Al Al Al Al Al Al Al Al Al Al Al Al Al Al Al Al Al Al Al Al Al Al Al Al Al Al Al Al Al Al Al Al Al Al Al Al Al Al Al Al Al Al Al Al Al Al Al Al Al Al Al Al Al Al Al Al Al Al Al Al Al Al Al Al Al Al Al Al Al Al Al Al Al Al Al Al Al Al Al Al Al Al Al Al Al Al Al Al Al Al Al Al Al Al Al Al Al Al Al Al Al Al Al Al Al Al Al Al Al Si", "lowest_form_A": [[1.0, 6.85, 0.13], [1.0, 0.68, 0.15], [3.0, 8.91, 0.15], [3.0, 4.81, 0.49], [1.0, 2.98, 1.49], [3.0, 0.99, 1.9], [3.0, 7.18, 25.4], [1.0, 9.13, 25.54], [3.0, 1.05, 25.82], [1.0, 3.08, 26.28], [4.99, 6.85, 0.13], [4.99, 0.68, 0.15], [6.99, 8.91, 0.15], [6.99, 4.81, 0.49], [4.99, 2.98, 1.49], [6.99, 0.99, 1.9], [6.99, 7.18, 25.4], [4.99, 9.13, 25.54], [6.99, 1.05, 25.82], [4.99, 3.08, 26.28], [8.99, 6.85, 0.13], [8.99, 0.68, 0.15], [10.98, 8.91, 0.15], [10.98, 4.81, 0.49], [8.99, 2.98, 1.49], [10.98, 0.99, 1.9], [10.98, 7.18, 25.4], [8.99, 9.13, 25.54], [10.98, 1.05, 25.82], [8.99, 3.08, 26.28], [1.0, 9.08, 2.14], [3.0, 7.15, 2.31], [1.0, 5.32, 2.74], [3.0, 3.37, 3.29], [1.0, 1.32, 3.76], [3.0, 9.51, 4.08], [1.01, 7.56, 4.4], [3.01, 5.65, 4.79], [1.01, 3.7, 5.21], [3.01, 1.72, 5.63], [1.01, 9.92, 6.01], [3.01, 7.95, 6.38], [1.01, 6.0, 6.77], [3.01, 4.06, 7.17], [1.01, 2.1, 7.57], [3.01, 0.14, 7.94], [1.01, 8.34, 8.31], [3.02, 6.36, 8.73], [1.01, 4.41, 9.13], [3.02, 2.48, 9.53], [1.01, 0.52, 9.87], [3.01, 8.74, 10.19], [1.01, 6.71, 10.62], [3.03, 4.74, 11.14], [1.02, 2.83, 11.5], [3.01, 0.93, 11.85], [1.03, 9.07, 12.13], [1.41, 7.12, 14.5], [3.04, 3.24, 13.78], [2.99, 9.33, 13.96], [1.0, 1.26, 13.81], [1.01, 5.01, 13.07], [3.05, 7.1, 12.4], [0.94, 9.38, 15.72], [2.98, 1.11, 15.83], [1.01, 3.14, 15.92], [2.91, 5.14, 16.3], [2.97, 8.9, 17.47], [0.98, 0.78, 17.84], [2.97, 2.72, 18.07], [0.96, 4.57, 18.47], [2.95, 6.51, 18.93], [0.97, 8.51, 19.38], [2.97, 0.3, 19.74], [0.98, 2.27, 20.13], [2.97, 4.19, 20.5], [0.97, 6.12, 20.9], [2.97, 8.07, 21.3], [0.98, 10.05, 21.69], [2.98, 1.84, 22.07], [0.99, 3.81, 22.48], [2.98, 5.74, 22.91], [0.99, 7.65, 23.27], [2.99, 9.6, 23.62], [0.99, 1.41, 23.97], [2.99, 3.43, 24.42], [1.0, 5.37, 24.95], [5.0, 9.08, 2.14], [7.0, 7.15, 2.3], [5.0, 5.32, 2.74], [7.0, 3.37, 3.29], [5.0, 1.32, 3.76], [7.0, 9.51, 4.08], [5.01, 7.56, 4.41], [7.0, 5.66, 4.78], [5.01, 3.71, 5.22], [7.0, 1.73, 5.63], [5.0, 9.92, 6.01], [7.01, 7.96, 6.38], [5.02, 6.01, 6.78], [7.01, 4.07, 7.17], [5.01, 2.11, 7.57], [7.0, 0.14, 7.95], [5.01, 8.34, 8.32], [7.02, 6.37, 8.74], [5.02, 4.42, 9.15], [7.01, 2.51, 9.54], [5.01, 0.55, 9.88], [7.01, 8.76, 10.22], [5.05, 6.73, 10.64], [7.03, 4.78, 11.19], [5.01, 2.88, 11.58], [7.01, 1.01, 11.82], [4.99, 9.11, 12.1], [7.04, 7.15, 12.51], [7.0, 3.29, 13.84], [6.99, 9.48, 13.85], [4.99, 1.22, 13.83], [5.06, 5.19, 13.2], [6.95, 7.14, 15.15], [5.02, 9.24, 15.65], [6.96, 1.14, 15.85], [4.93, 3.12, 15.94], [6.96, 4.88, 16.52], [5.0, 6.91, 17.14], [6.96, 8.89, 17.5], [4.97, 0.74, 17.81], [6.96, 2.64, 18.15], [4.95, 4.56, 18.48], [6.95, 6.49, 19.02], [4.96, 8.5, 19.4], [6.97, 0.28, 19.76], [4.96, 2.25, 20.11], [6.96, 4.17, 20.53], [4.95, 6.12, 20.91], [6.97, 8.06, 21.33], [4.97, 10.04, 21.69], [6.97, 1.83, 22.07], [4.97, 3.8, 22.47], [6.97, 5.73, 22.93], [4.98, 7.64, 23.27], [6.98, 9.6, 23.63], [4.99, 1.41, 23.97], [6.98, 3.43, 24.43], [4.99, 5.37, 24.94], [8.99, 9.08, 2.14], [10.99, 7.15, 2.3], [8.99, 5.32, 2.74], [10.99, 3.37, 3.29], [8.99, 1.32, 3.76], [10.99, 9.51, 4.08], [9.0, 7.56, 4.41], [11.0, 5.65, 4.78], [9.0, 3.71, 5.21], [11.0, 1.72, 5.64], [9.0, 9.92, 6.02], [11.0, 7.95, 6.38], [9.0, 6.01, 6.78], [11.0, 4.06, 7.17], [9.0, 2.11, 7.57], [11.0, 0.14, 7.95], [9.01, 8.35, 8.34], [11.0, 6.36, 8.73], [9.0, 4.43, 9.16], [10.99, 2.5, 9.53], [9.0, 0.56, 9.89], [11.01, 8.74, 10.23], [9.03, 6.73, 10.7], [10.99, 4.76, 11.17], [9.01, 2.94, 11.64], [10.99, 0.99, 11.82], [9.02, 9.12, 12.1], [11.06, 7.1, 12.55], [10.96, 3.26, 13.84], [10.99, 9.46, 13.89], [8.99, 1.24, 13.84], [9.02, 5.3, 13.4], [10.68, 7.13, 15.17], [8.94, 9.22, 15.63], [10.96, 1.16, 15.85], [8.95, 3.08, 15.98], [10.93, 4.88, 16.52], [8.89, 6.87, 17.11], [10.92, 8.9, 17.5], [8.96, 0.71, 17.8], [10.95, 2.65, 18.15], [8.95, 4.54, 18.52], [10.94, 6.5, 18.99], [8.96, 8.48, 19.4], [10.96, 0.28, 19.76], [8.97, 2.24, 20.13], [10.97, 4.18, 20.53], [8.97, 6.11, 20.93], [10.97, 8.06, 21.32], [8.97, 10.04, 21.7], [10.97, 1.83, 22.07], [8.97, 3.8, 22.48], [10.98, 5.73, 22.92], [8.98, 7.64, 23.28], [10.98, 9.6, 23.63], [8.98, 1.41, 23.97], [10.98, 3.43, 24.42], [8.99, 5.37, 24.94], [0.88, 6.94, 17.08], [4.08, 6.96, 14.76]], "top_of_the_easiest_route_A": [[1.0, 6.85, 0.13], [1.0, 0.68, 0.15], [3.0, 8.91, 0.15], [3.0, 4.81, 0.49], [1.0, 2.98, 1.49], [3.0, 0.99, 1.9], [3.0, 7.18, 25.4], [1.0, 9.13, 25.54], [3.0, 1.05, 25.82], [1.0, 3.08, 26.28], [4.99, 6.85, 0.13], [4.99, 0.68, 0.15], [6.99, 8.91, 0.15], [6.99, 4.81, 0.49], [4.99, 2.98, 1.49], [6.99, 0.99, 1.9], [6.99, 7.18, 25.4], [4.99, 9.13, 25.54], [6.99, 1.05, 25.82], [4.99, 3.08, 26.28], [8.99, 6.85, 0.13], [8.99, 0.68, 0.15], [10.98, 8.91, 0.15], [10.98, 4.81, 0.49], [8.99, 2.98, 1.49], [10.98, 0.99, 1.9], [10.98, 7.18, 25.4], [8.99, 9.13, 25.54], [10.98, 1.05, 25.82], [8.99, 3.08, 26.28], [1.0, 9.09, 2.15], [3.0, 7.16, 2.31], [1.0, 5.33, 2.73], [3.0, 3.39, 3.29], [1.0, 1.35, 3.77], [3.0, 9.54, 4.09], [1.01, 7.59, 4.41], [3.0, 5.68, 4.79], [1.0, 3.75, 5.22], [3.0, 1.78, 5.64], [1.0, 9.97, 6.03], [3.0, 8.0, 6.4], [1.01, 6.06, 6.8], [3.0, 4.12, 7.19], [1.0, 2.19, 7.58], [3.0, 0.22, 7.94], [1.0, 8.4, 8.36], [2.99, 6.44, 8.8], [1.0, 4.51, 9.21], [3.0, 2.59, 9.56], [1.0, 0.67, 9.85], [3.01, 8.84, 10.19], [0.93, 6.81, 10.83], [3.0, 4.84, 11.24], [0.99, 3.01, 11.65], [3.0, 1.08, 11.85], [1.01, 9.29, 12.02], [3.12, 7.21, 12.42], [3.17, 3.23, 13.86], [2.96, 9.47, 13.87], [0.99, 1.34, 13.85], [1.05, 4.8, 13.9], [3.33, 7.04, 15.07], [0.99, 9.34, 15.7], [2.99, 1.08, 15.88], [0.97, 2.99, 16.08], [2.97, 4.83, 16.48], [1.0, 6.83, 16.86], [2.98, 8.81, 17.47], [0.98, 0.68, 17.86], [2.97, 2.6, 18.16], [0.98, 4.54, 18.48], [2.95, 6.45, 18.95], [0.98, 8.42, 19.34], [2.98, 0.22, 19.75], [0.99, 2.22, 20.13], [2.98, 4.14, 20.52], [0.98, 6.08, 20.9], [2.98, 8.03, 21.31], [0.99, 10.0, 21.68], [2.98, 1.8, 22.07], [0.99, 3.78, 22.47], [2.99, 5.71, 22.92], [0.99, 7.63, 23.27], [2.99, 9.57, 23.62], [1.0, 1.39, 23.96], [2.99, 3.41, 24.42], [1.0, 5.36, 24.94], [4.99, 9.09, 2.15], [6.99, 7.16, 2.31], [4.99, 5.33, 2.74], [6.99, 3.39, 3.29], [4.99, 1.35, 3.76], [6.99, 9.54, 4.08], [4.99, 7.59, 4.41], [6.99, 5.68, 4.78], [4.99, 3.74, 5.22], [6.99, 1.77, 5.64], [5.0, 9.96, 6.02], [7.0, 8.0, 6.38], [4.98, 6.06, 6.79], [6.99, 4.11, 7.17], [4.99, 2.17, 7.58], [6.99, 0.2, 7.96], [5.0, 8.4, 8.33], [6.99, 6.42, 8.7], [5.0, 4.49, 9.19], [6.99, 2.57, 9.54], [4.99, 0.63, 9.89], [7.0, 8.82, 10.24], [5.09, 6.79, 10.68], [7.02, 4.82, 11.19], [5.01, 3.0, 11.66], [6.99, 1.06, 11.83], [5.0, 9.18, 12.09], [7.23, 7.1, 12.58], [6.98, 3.31, 13.85], [6.98, 9.45, 13.85], [5.02, 1.22, 13.85], [5.06, 5.37, 13.34], [6.76, 7.12, 15.16], [4.97, 9.2, 15.62], [6.98, 1.06, 15.87], [5.0, 3.0, 16.04], [6.95, 4.83, 16.52], [4.99, 6.81, 17.14], [6.97, 8.83, 17.47], [4.97, 0.65, 17.81], [6.98, 2.58, 18.16], [4.97, 4.49, 18.54], [6.97, 6.44, 19.0], [4.98, 8.44, 19.39], [6.98, 0.22, 19.75], [4.98, 2.18, 20.14], [6.98, 4.13, 20.53], [4.97, 6.08, 20.92], [6.98, 8.03, 21.32], [4.98, 10.0, 21.7], [6.98, 1.79, 22.07], [4.98, 3.77, 22.47], [6.99, 5.71, 22.92], [4.99, 7.62, 23.27], [6.99, 9.58, 23.63], [4.99, 1.39, 23.97], [6.99, 3.41, 24.42], [5.0, 5.36, 24.94], [8.99, 9.09, 2.14], [10.99, 7.16, 2.31], [8.99, 5.33, 2.73], [10.99, 3.39, 3.29], [8.99, 1.35, 3.76], [10.99, 9.53, 4.08], [8.99, 7.58, 4.41], [10.99, 5.68, 4.78], [8.99, 3.75, 5.22], [10.99, 1.77, 5.64], [8.99, 9.97, 6.02], [11.0, 8.0, 6.39], [9.0, 6.05, 6.77], [11.0, 4.12, 7.18], [8.99, 2.16, 7.58], [10.99, 0.2, 7.96], [8.99, 8.42, 8.31], [11.01, 6.43, 8.74], [9.0, 4.47, 9.16], [10.99, 2.58, 9.55], [8.99, 0.64, 9.89], [10.98, 8.8, 10.25], [8.97, 6.81, 10.55], [10.96, 4.84, 11.21], [8.98, 2.99, 11.66], [10.98, 1.06, 11.84], [8.99, 9.2, 12.09], [12.88, 7.4, 13.89], [10.82, 3.29, 13.82], [11.0, 9.44, 13.84], [8.96, 1.23, 13.85], [8.87, 5.36, 14.43], [10.45, 6.96, 12.76], [8.95, 9.17, 15.6], [10.95, 1.07, 15.85], [8.96, 3.0, 16.05], [10.96, 4.88, 16.44], [8.86, 6.81, 17.05], [10.96, 8.84, 17.5], [8.98, 0.64, 17.8], [10.96, 2.6, 18.13], [8.97, 4.51, 18.51], [10.97, 6.45, 18.91], [8.97, 8.42, 19.37], [10.96, 0.24, 19.76], [8.98, 2.19, 20.12], [10.98, 4.15, 20.5], [8.99, 6.08, 20.9], [10.98, 8.03, 21.3], [8.98, 10.0, 21.69], [10.98, 1.8, 22.07], [8.99, 3.77, 22.47], [10.98, 5.71, 22.92], [8.98, 7.62, 23.27], [10.98, 9.58, 23.62], [8.99, 1.39, 23.96], [10.98, 3.42, 24.42], [8.99, 5.36, 24.94], [-1.24, 7.22, 15.35]]}, "run_times": ["search for forms and paths on the learned potential PET-MAD, 38 runs (107 to 205 atoms): 2 to 1,851 s each on 8 vCPUs (AMD EPYC, Intel Xeon).", "search for forms and paths on the learned potential PET-MAD, 3 runs (203 to 205 atoms): 86 to 13,355 s each on 16 vCPUs (AMD EPYC, Intel Xeon).", "force constants on the learned potential PET-MAD, from which DFT's optimiser starts, 45 runs (203 to 205 atoms): 60 to 550 s each on 8 vCPUs (AMD EPYC, Intel Xeon).", "r²SCAN relaxations of forms, paths and saddles in the DFT code, 53 runs (203 to 205 atoms): 8 to 220 s each on one H100.", "r²SCAN single point, with a search for lower electronic states, in the DFT code, 26 runs (203 to 205 atoms): 19 to 32 s each on one H100.", "PBEsol stresses of the perfect crystal, for its lattice, in the DFT code (1 atoms): 4 s on 16 vCPUs (AMD EPYC).", "PBEsol single point, with a search for lower electronic states, in the DFT code, 10 runs (203 to 205 atoms): 15 to 20 s each on one H100.", "RPBE stresses of the perfect crystal, for its lattice, in the DFT code (1 atoms): 4 s on 16 vCPUs (AMD EPYC).", "RPBE single point, with a search for lower electronic states, in the DFT code, 10 runs (203 to 205 atoms): 16 to 24 s each on one H100.", "r²SCAN single point, with a search for lower electronic states, in the DFT code (204 atoms): 165 s on 16 vCPUs (AMD EPYC).", "PBEsol single point, with a search for lower electronic states, in the DFT code (204 atoms): 186 s on 16 vCPUs (AMD EPYC).", "RPBE single point, with a search for lower electronic states, in the DFT code (204 atoms): 113 s on 16 vCPUs (AMD EPYC).", "r²SCAN relaxations of forms, paths and saddles in the DFT code, 4 runs (107 to 108 atoms): 48 to 170 s each on 8 vCPUs (AMD EPYC).", "r²SCAN single point, with a search for lower electronic states, in the DFT code, 7 runs (107 to 108 atoms): 76 to 95 s each on 8 vCPUs (AMD EPYC).", "PBEsol single point, with a search for lower electronic states, in the DFT code, 5 runs (107 to 108 atoms): 37 to 47 s each on 8 vCPUs (AMD EPYC).", "RPBE single point, with a search for lower electronic states, in the DFT code, 5 runs (107 to 108 atoms): 39 to 50 s each on 8 vCPUs (AMD EPYC)."]}